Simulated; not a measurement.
{"material": "Fm-3m LaN(100) on P6₃mc BeO(10-10)", "family": "junctions of semiconductors and insulators", "design": {"substrate": "BeO", "film": "LaN", "fit": 1}, "method": "One abrupt interface between two stoichiometric slabs in vacuum, at 0 K, with the film strained to the substrate. Indices are on the axes of each space group's standard setting. Each crystal was relaxed beforehand in r²SCAN+rVV10 in VASP. The learned potential PET-MAD ranked its faces and endings, and with D3 chose the arrangement, and but for magnetic metals and some other magnets set the film's thinning and inner displacements and each slab's far face, which DFT holds as they are. r²SCAN+rVV10 in our DFT code (PAW, 480 eV, dipole correction) relaxed up to 6 Å on each side of the interface, and the same atoms of each slab alone, for up to three pairs of endings. The values are those of the pair with the highest work of separation less the cost of its two cuts, which is the potential's less what the bare slabs gain in DFT. Band edges are those of the unstrained bulk crystals in HSE06, plus any spin–orbit shift from r²SCAN in VASP, lined up by the atoms' potentials in each slab's middle, and followed to the interface along any field there.", "check_against_measurements": {"summary": "The valence offsets were compared with published measurements on 103 pairs, whatever face was measured, and the conduction offsets on 40, many of them derived from measured gaps. They were 0.91 and 0.93 eV off (root mean square). Half of the valence offsets were within 0.38 eV, but 19 missed by over 1 eV, and the worst by 3.9 eV. Sorted afterwards, those with a face that is said to be made neutral by a partly filled plane, or with a warning of a field, did no better than predicting no change, and those with a gap of over 6 eV were about 1.2 eV off. The work and the dipole are unchecked. About a fifth of the library was added after this comparison: most of its magnets, ordered alloys and semimetals, every crystal of over 24 atoms, and those with Pr, Nd or a noble gas.", "properties": {"valence offset": {"bar": "missed, with a mean error in a change of 0.92 eV, against a bar of 0.35 and 1.76 for predicting no change", "least_change_taken_as_resolved": "0.95 eV"}, "conduction offset": {"bar": "missed, with a mean error in a change of 0.70 eV, against a bar of 0.35 and 1.42 for predicting no change", "least_change_taken_as_resolved": "0.95 eV"}}}, "known_limit": "Our DFT code often warns that a k-mesh, which is shifted off Γ, lacks the crystal's symmetry. For 107 bulk crystals with that warning, the HSE06 gaps were within 0.1 eV of VASP's. Its effect on the slabs is untested.", "warnings": ["Nothing tests how far the two crystals would react in time, or whether this interface could be grown. Other faces, endings or oxygen contents can give very different values."], "substrate": {"formula": "BeO", "space_group": "P6_3mc", "lattice_lengths_A": [2.689, 2.689, 4.366], "face": "(10-10)", "cells_in_the_ending": 1, "outer_planes_before_relaxing": "BeO, BeO at 0.8 Å, BeO at 2.3 Å", "on_the_relaxed_bare_face": "each element's outermost atom lies at a depth of 0.0 Å for O and 0.2 Å for Be", "hse06_gap_eV": 9.59, "r2scan_rvv10_gap_without_spin_orbit_coupling_eV": 8.51, "spin_orbit_coupling_included": false, "bare_ionisation_energy_eV": 8.48, "bare_electron_affinity_eV": -1.11}, "film": {"formula": "LaN", "space_group": "Fm-3m", "lattice_lengths_A": [5.29, 5.29, 5.29], "face": "(100)", "cells_in_the_ending": 1, "outer_planes_before_relaxing": "LaN, LaN at 2.6 Å", "on_the_relaxed_bare_face": "each element's outermost atom lies at a depth of 0.0 Å for La and 0.2 Å for N", "note": "The lattice lengths are the unstrained crystal's, and the bare levels the strained film's.", "hse06_gap_eV": 0.64, "r2scan_rvv10_gap_without_spin_orbit_coupling_eV": 0.13, "spin_orbit_coupling_included": true, "bare_ionisation_energy_eV": 3.44, "bare_electron_affinity_eV": 2.8}, "fit": "5 cells of LaN(100) on 6 of BeO(10-10), with [001] along [1-210], in 70.4 Å² and 258 atoms; the film is strained by +1.7% and −1.0% in the plane and +0.1% along its normal", "values": {"valence_offset_eV": 3.77, "conduction_offset_eV": -5.18, "work_of_separation_J_per_m2": 0.81, "shortest_distance_across_A": 1.66, "interface_dipole_eV": -1.27, "alignment": "straddling (type I), with the lower conduction edge in LaN and the higher valence edge in LaN"}, "standard_errors": {}, "definitions": {"valence_offset_eV": "The film's valence edge less the substrate's.", "conduction_offset_eV": "The film's conduction edge less the substrate's.", "work_of_separation_J_per_m2": "The energy to part the interface into two relaxed slabs, with the film still strained.", "shortest_distance_across_A": "The shortest distance between an atom of the substrate and one of the film.", "interface_dipole_eV": "How far joining raises the film's levels against the substrate's, from where a common vacuum level puts them."}, "search": ["the learned potential PET-MAD, with D3's dispersion, relaxed 32 placings, and has a work of separation of 1.17 J/m² for this one", "BeO ends, before relaxing and in one cell of its face, in BeO, BeO at 0.8 Å, BeO at 2.3 Å", "LaN ends, before relaxing and in one cell of its face, in LaN, LaN at 2.6 Å"], "other_endings": [], "bonding": "shortest distance across 1.66 Å (N–Be, the film's atom first); contacts within 1.17 times their covalent radii and 0.7 Å of both atoms' shortest: N–Be 2.8 per nm² at 1.66–1.78 Å, La–O 9.9 per nm² at 2.52–3.12 Å, La–Be 12.8 per nm² at 2.96–3.52 Å", "structure": {"cell_A": [[-5.377, 0.0, 0.0], [-2.689, -13.099, 0.0], [0.0, 0.0, 51.2]], "symbols": "Be O Be O Be O Be O Be O Be O Be O Be O Be O Be O Be O Be O Be O Be O Be O Be O Be O Be O Be O Be O Be O Be O Be O Be O Be O Be O Be O Be O Be O Be O Be O Be O Be O Be O Be O Be O Be O Be O Be O Be O Be O Be O Be O Be O Be O Be O Be O Be O Be O Be O Be O Be O Be O Be O Be O Be O Be O Be O Be O Be O Be O Be O Be O Be O Be O Be O Be O Be O Be O Be O Be O Be O Be O Be O Be O Be O Be O Be O Be O Be O Be O Be O Be O Be O La N La N La N La N La N La N La N La N La N La N La N La N La N La N La N La N La N La N La N La N La N La N La N La N La N La N La N La N La N La N La N La N La N La N La N La N La N La N La N La N La N La N La N La N La N", "substrate_atoms": 168, "positions_from_the_learned_potential_A": [[-2.69, -4.51, 6.89], [-2.69, -5.99, 6.67], [-4.03, -6.54, 7.3], [-4.04, -8.19, 7.37], [-4.03, -4.38, 8.99], [-4.03, -6.01, 8.96], [-2.69, -6.54, 9.71], [-2.69, -8.2, 9.72], [-2.69, -4.37, 11.27], [-2.69, -6.02, 11.27], [-4.03, -6.55, 12.05], [-4.03, -8.2, 12.05], [-4.03, -4.37, 13.6], [-4.03, -6.02, 13.6], [-2.69, -6.55, 14.38], [-2.69, -8.2, 14.38], [-2.69, -4.37, 15.93], [-2.69, -6.02, 15.93], [-4.03, -6.55, 16.71], [-4.03, -8.2, 16.71], [-4.03, -4.34, 18.25], [-4.04, -6.01, 18.26], [-5.38, -6.58, 18.93], [-5.38, -8.2, 19.02], [-2.72, -4.34, 20.64], [-2.69, -6.01, 20.55], [-4.02, -6.72, 20.96], [-3.99, -8.19, 21.26], [-2.69, -0.14, 6.89], [-2.69, -1.62, 6.67], [-4.03, -2.17, 7.3], [-4.04, -3.83, 7.37], [-4.03, -0.02, 8.99], [-4.03, -1.64, 8.96], [-2.69, -2.17, 9.71], [-2.69, -3.83, 9.72], [-2.69, -0.0, 11.27], [-2.69, -1.65, 11.27], [-4.03, -2.18, 12.05], [-4.03, -3.83, 12.05], [-4.03, -0.0, 13.6], [-4.03, -1.65, 13.6], [-2.69, -2.18, 14.38], [-2.69, -3.83, 14.38], [-2.69, -0.0, 15.93], [-2.69, -1.65, 15.93], [-4.03, -2.18, 16.71], [-4.03, -3.83, 16.71], [-6.71, -13.09, 18.25], [-4.03, -1.64, 18.27], [-5.34, -2.18, 19.01], [-5.38, -3.82, 19.02], [-2.7, -0.01, 20.7], [-2.69, -1.63, 20.67], [-4.4, -2.47, 21.78], [-4.07, -3.95, 21.37], [-5.38, -4.51, 6.89], [-5.38, -5.99, 6.67], [-1.35, -6.54, 7.3], [-6.72, -8.19, 7.37], [-1.34, -4.38, 8.99], [-1.35, -6.01, 8.96], [-5.38, -6.54, 9.71], [-5.38, -8.2, 9.72], [-5.38, -4.37, 11.27], [-5.38, -6.02, 11.27], [-6.72, -6.55, 12.05], [-6.72, -8.2, 12.05], [-1.34, -4.37, 13.6], [-1.34, -6.02, 13.6], [-5.38, -6.55, 14.38], [-5.38, -8.2, 14.38], [-5.38, -4.37, 15.93], [-5.38, -6.02, 15.93], [-6.72, -6.55, 16.71], [-6.72, -8.2, 16.71], [-1.36, -4.33, 18.25], [-1.34, -6.0, 18.26], [-2.68, -6.56, 18.93], [-2.68, -8.19, 18.99], [-5.39, -4.35, 20.57], [-5.37, -6.01, 20.59], [-6.73, -6.63, 21.02], [-6.73, -8.13, 21.28], [-5.38, -0.14, 6.89], [-5.38, -1.62, 6.67], [-1.35, -2.17, 7.3], [-1.35, -3.83, 7.37], [-1.34, -0.02, 8.99], [-1.35, -1.64, 8.96], [-5.38, -2.17, 9.71], [-5.38, -3.83, 9.72], [-5.38, -0.0, 11.27], [-5.38, -1.65, 11.27], [-1.34, -2.18, 12.05], [-1.34, -3.83, 12.05], [-1.34, -0.0, 13.6], [-1.34, -1.65, 13.6], [-5.38, -2.18, 14.38], [-5.38, -3.83, 14.38], [-5.38, -0.0, 15.93], [-5.38, -1.65, 15.93], [-1.34, -2.18, 16.71], [-1.34, -3.83, 16.71], [-4.04, -13.1, 18.26], [-1.35, -1.65, 18.3], [-2.73, -2.17, 19.06], [-2.7, -3.82, 19.04], [-8.04, -13.09, 20.58], [-5.37, -1.66, 20.65], [-1.36, -2.31, 20.91], [-1.35, -3.78, 21.31], [-2.69, -8.87, 6.89], [-2.69, -10.36, 6.67], [-4.03, -10.9, 7.3], [-4.04, -12.56, 7.37], [-4.03, -8.75, 8.99], [-4.03, -10.38, 8.96], [-2.69, -10.91, 9.71], [-2.69, -12.56, 9.72], [-2.69, -8.73, 11.27], [-2.69, -10.38, 11.27], [-4.03, -10.92, 12.05], [-4.03, -12.57, 12.05], [-4.03, -8.73, 13.6], [-4.03, -10.38, 13.6], [-2.69, -10.92, 14.38], [-2.69, -12.57, 14.38], [-2.69, -8.73, 15.93], [-2.69, -10.38, 15.93], [-4.03, -10.92, 16.71], [-4.03, -12.57, 16.71], [-4.03, -8.75, 18.24], [-4.04, -10.39, 18.29], [-5.42, -10.94, 19.02], [-5.38, -12.56, 19.05], [-2.68, -8.74, 20.55], [-2.68, -10.36, 20.56], [-4.02, -11.06, 20.9], [-3.99, -12.5, 21.3], [-5.38, -8.87, 6.89], [-5.38, -10.36, 6.67], [-6.72, -10.9, 7.3], [-6.72, -12.56, 7.37], [-6.72, -8.75, 8.99], [-6.72, -10.38, 8.96], [-5.38, -10.91, 9.71], [-5.38, -12.56, 9.72], [-5.38, -8.73, 11.27], [-5.38, -10.38, 11.27], [-6.72, -10.92, 12.05], [-6.72, -12.57, 12.05], [-6.72, -8.73, 13.6], [-6.72, -10.38, 13.6], [-5.38, -10.92, 14.38], [-5.38, -12.57, 14.38], [-5.38, -8.73, 15.93], [-5.38, -10.38, 15.93], [-6.72, -10.92, 16.71], [-6.72, -12.57, 16.71], [-6.72, -8.74, 18.23], [-6.72, -10.37, 18.26], [-2.66, -10.94, 18.99], [-2.68, -12.57, 19.01], [-5.37, -8.73, 20.63], [-5.4, -10.36, 20.7], [-6.86, -10.93, 21.56], [-6.74, -12.53, 21.34], [-7.47, -13.04, 44.53], [-4.78, -13.05, 44.44], [-4.78, -13.04, 42.01], [-7.48, -13.04, 42.09], [-7.48, -13.04, 39.42], [-4.79, -13.04, 39.42], [-4.79, -13.04, 36.78], [-7.48, -13.04, 36.78], [-7.48, -13.04, 34.13], [-4.79, -13.04, 34.13], [-4.79, -13.04, 31.48], [-7.48, -13.04, 31.48], [-7.48, -13.04, 28.83], [-4.79, -13.04, 28.83], [-4.83, -13.03, 26.27], [-7.45, -12.98, 26.32], [-7.58, -13.02, 23.59], [-1.94, -0.16, 24.01], [-2.1, -2.56, 44.53], [-4.78, -2.57, 44.44], [-4.78, -2.56, 42.01], [-2.1, -2.56, 42.09], [-2.1, -2.56, 39.42], [-4.79, -2.56, 39.42], [-4.79, -2.56, 36.78], [-2.1, -2.56, 36.78], [-2.1, -2.56, 34.13], [-4.79, -2.56, 34.13], [-4.79, -2.56, 31.48], [-2.1, -2.56, 31.48], [-2.1, -2.56, 28.83], [-4.79, -2.56, 28.83], [-4.79, -2.54, 26.24], [-2.12, -2.61, 26.23], [-2.13, -2.52, 23.71], [-4.57, -2.35, 23.47], [-2.1, -7.8, 44.53], [-4.78, -7.81, 44.44], [-4.78, -7.8, 42.01], [-2.1, -7.8, 42.09], [-2.1, -7.8, 39.42], [-4.79, -7.8, 39.42], [-4.79, -7.8, 36.78], [-2.1, -7.8, 36.78], [-2.1, -7.8, 34.13], [-4.79, -7.8, 34.13], [-4.79, -7.8, 31.48], [-2.1, -7.8, 31.48], [-2.1, -7.8, 28.83], [-4.79, -7.8, 28.83], [-4.82, -7.8, 26.29], [-2.1, -7.91, 26.31], [-2.17, -7.83, 23.68], [-4.71, -7.7, 23.99], [-4.79, -5.18, 44.53], [-2.09, -5.19, 44.44], [-2.09, -5.18, 42.01], [-4.79, -5.18, 42.09], [-4.79, -5.18, 39.42], [-2.1, -5.18, 39.42], [-2.1, -5.18, 36.78], [-4.79, -5.18, 36.78], [-4.79, -5.18, 34.13], [-2.1, -5.18, 34.13], [-2.1, -5.18, 31.48], [-4.79, -5.18, 31.48], [-4.79, -5.18, 28.83], [-2.1, -5.18, 28.83], [-2.13, -5.19, 26.24], [-4.79, -5.06, 26.22], [-4.88, -5.25, 23.65], [-1.9, -5.46, 23.87], [-4.79, -10.42, 44.53], [-7.47, -10.43, 44.44], [-7.47, -10.42, 42.01], [-4.79, -10.42, 42.09], [-4.79, -10.42, 39.42], [-7.48, -10.42, 39.42], [-7.48, -10.42, 36.78], [-4.79, -10.42, 36.78], [-4.79, -10.42, 34.13], [-7.48, -10.42, 34.13], [-7.48, -10.42, 31.48], [-4.79, -10.42, 31.48], [-4.79, -10.42, 28.83], [-7.48, -10.42, 28.83], [-7.47, -10.44, 26.27], [-4.79, -10.4, 26.16], [-4.82, -10.36, 23.68], [-7.1, -10.52, 23.33]], "relaxed_positions_A": [[-2.69, -4.51, 6.89], [-2.69, -5.99, 6.67], [-4.03, -6.54, 7.3], [-4.04, -8.19, 7.37], [-4.03, -4.38, 8.99], [-4.03, -6.01, 8.96], [-2.69, -6.54, 9.71], [-2.69, -8.2, 9.72], [-2.69, -4.37, 11.27], [-2.69, -6.02, 11.27], [-4.03, -6.55, 12.05], [-4.03, -8.2, 12.05], [-4.03, -4.37, 13.6], [-4.03, -6.02, 13.6], [-2.69, -6.55, 14.38], [-2.69, -8.2, 14.38], [-2.69, -4.37, 15.93], [-2.69, -6.02, 15.93], [-4.03, -6.55, 16.71], [-4.03, -8.2, 16.71], [-4.03, -4.34, 18.27], [-4.04, -6.01, 18.25], [-5.39, -6.57, 18.96], [-5.38, -8.2, 19.02], [-2.73, -4.33, 20.66], [-2.7, -6.01, 20.56], [-4.03, -6.71, 21.0], [-3.99, -8.19, 21.27], [-2.69, -0.14, 6.89], [-2.69, -1.62, 6.67], [-4.03, -2.17, 7.3], [-4.04, -3.83, 7.37], [-4.03, -0.02, 8.99], [-4.03, -1.64, 8.96], [-2.69, -2.17, 9.71], [-2.69, -3.83, 9.72], [-2.69, -0.0, 11.27], [-2.69, -1.65, 11.27], [-4.03, -2.18, 12.05], [-4.03, -3.83, 12.05], [-4.03, -0.0, 13.6], [-4.03, -1.65, 13.6], [-2.69, -2.18, 14.38], [-2.69, -3.83, 14.38], [-2.69, -0.0, 15.93], [-2.69, -1.65, 15.93], [-4.03, -2.18, 16.71], [-4.03, -3.83, 16.71], [-6.71, -13.09, 18.27], [-4.03, -1.64, 18.26], [-5.34, -2.18, 19.04], [-5.38, -3.83, 19.03], [-2.69, -0.01, 20.73], [-2.66, -1.62, 20.62], [-4.51, -2.53, 21.89], [-4.08, -3.95, 21.4], [-5.38, -4.51, 6.89], [-5.38, -5.99, 6.67], [-1.35, -6.54, 7.3], [-6.72, -8.19, 7.37], [-1.34, -4.38, 8.99], [-1.35, -6.01, 8.96], [-5.38, -6.54, 9.71], [-5.38, -8.2, 9.72], [-5.38, -4.37, 11.27], [-5.38, -6.02, 11.27], [-6.72, -6.55, 12.05], [-6.72, -8.2, 12.05], [-1.34, -4.37, 13.6], [-1.34, -6.02, 13.6], [-5.38, -6.55, 14.38], [-5.38, -8.2, 14.38], [-5.38, -4.37, 15.93], [-5.38, -6.02, 15.93], [-6.72, -6.55, 16.71], [-6.72, -8.2, 16.71], [-1.36, -4.33, 18.27], [-1.35, -6.01, 18.25], [-2.69, -6.56, 18.96], [-2.68, -8.19, 18.99], [-5.39, -4.36, 20.6], [-5.39, -6.02, 20.59], [-6.74, -6.63, 21.09], [-6.73, -8.13, 21.3], [-5.38, -0.14, 6.89], [-5.38, -1.62, 6.67], [-1.35, -2.17, 7.3], [-1.35, -3.83, 7.37], [-1.34, -0.02, 8.99], [-1.35, -1.64, 8.96], [-5.38, -2.17, 9.71], [-5.38, -3.83, 9.72], [-5.38, -0.0, 11.27], [-5.38, -1.65, 11.27], [-1.34, -2.18, 12.05], [-1.34, -3.83, 12.05], [-1.34, -0.0, 13.6], [-1.34, -1.65, 13.6], [-5.38, -2.18, 14.38], [-5.38, -3.83, 14.38], [-5.38, -0.0, 15.93], [-5.38, -1.65, 15.93], [-1.34, -2.18, 16.71], [-1.34, -3.83, 16.71], [-4.04, -13.1, 18.28], [-1.34, -1.66, 18.28], [-2.72, -2.16, 19.07], [-2.7, -3.82, 19.04], [-8.03, -13.1, 20.62], [-5.36, -1.68, 20.67], [-1.36, -2.3, 20.95], [-1.35, -3.79, 21.31], [-2.69, -8.87, 6.89], [-2.69, -10.36, 6.67], [-4.03, -10.9, 7.3], [-4.04, -12.56, 7.37], [-4.03, -8.75, 8.99], [-4.03, -10.38, 8.96], [-2.69, -10.91, 9.71], [-2.69, -12.56, 9.72], [-2.69, -8.73, 11.27], [-2.69, -10.38, 11.27], [-4.03, -10.92, 12.05], [-4.03, -12.57, 12.05], [-4.03, -8.73, 13.6], [-4.03, -10.38, 13.6], [-2.69, -10.92, 14.38], [-2.69, -12.57, 14.38], [-2.69, -8.73, 15.93], [-2.69, -10.38, 15.93], [-4.03, -10.92, 16.71], [-4.03, -12.57, 16.71], [-4.03, -8.74, 18.26], [-4.04, -10.39, 18.28], [-5.41, -10.94, 19.04], [-5.38, -12.56, 19.04], [-2.67, -8.75, 20.58], [-2.68, -10.37, 20.57], [-4.02, -11.05, 20.95], [-3.99, -12.5, 21.31], [-5.38, -8.87, 6.89], [-5.38, -10.36, 6.67], [-6.72, -10.9, 7.3], [-6.72, -12.56, 7.37], [-6.72, -8.75, 8.99], [-6.72, -10.38, 8.96], [-5.38, -10.91, 9.71], [-5.38, -12.56, 9.72], [-5.38, -8.73, 11.27], [-5.38, -10.38, 11.27], [-6.72, -10.92, 12.05], [-6.72, -12.57, 12.05], [-6.72, -8.73, 13.6], [-6.72, -10.38, 13.6], [-5.38, -10.92, 14.38], [-5.38, -12.57, 14.38], [-5.38, -8.73, 15.93], [-5.38, -10.38, 15.93], [-6.72, -10.92, 16.71], [-6.72, -12.57, 16.71], [-6.72, -8.74, 18.25], [-6.72, -10.38, 18.26], [-2.66, -10.93, 19.01], [-2.68, -12.57, 19.02], [-5.38, -8.74, 20.66], [-5.39, -10.36, 20.69], [-6.85, -10.95, 21.61], [-6.74, -12.54, 21.36], [-7.52, -13.08, 44.71], [-4.83, -13.08, 44.62], [-4.83, -13.08, 42.19], [-7.53, -13.07, 42.27], [-7.52, -13.08, 39.6], [-4.83, -13.08, 39.6], [-4.83, -13.08, 36.96], [-7.52, -13.08, 36.96], [-7.52, -13.08, 34.31], [-4.83, -13.08, 34.31], [-4.83, -13.08, 31.66], [-7.52, -13.08, 31.66], [-7.52, -13.08, 29.01], [-4.83, -13.08, 29.01], [-4.88, -13.05, 26.37], [-7.46, -13.0, 26.44], [-7.61, -13.04, 23.67], [-1.94, -0.27, 24.1], [-2.14, -2.6, 44.71], [-4.83, -2.61, 44.62], [-4.83, -2.6, 42.19], [-2.15, -2.6, 42.27], [-2.14, -2.6, 39.6], [-4.83, -2.6, 39.6], [-4.83, -2.6, 36.96], [-2.14, -2.6, 36.96], [-2.14, -2.6, 34.31], [-4.83, -2.6, 34.31], [-4.83, -2.6, 31.66], [-2.14, -2.6, 31.66], [-2.14, -2.6, 29.01], [-4.83, -2.6, 29.01], [-4.87, -2.57, 26.33], [-2.15, -2.68, 26.3], [-2.16, -2.56, 23.79], [-4.66, -2.37, 23.53], [-2.14, -7.84, 44.71], [-4.83, -7.85, 44.62], [-4.83, -7.84, 42.19], [-2.15, -7.84, 42.27], [-2.14, -7.84, 39.6], [-4.83, -7.84, 39.6], [-4.83, -7.84, 36.96], [-2.14, -7.84, 36.96], [-2.14, -7.84, 34.31], [-4.83, -7.84, 34.31], [-4.83, -7.84, 31.66], [-2.14, -7.84, 31.66], [-2.14, -7.84, 29.01], [-4.83, -7.84, 29.01], [-4.89, -7.83, 26.41], [-2.1, -7.99, 26.44], [-2.23, -7.88, 23.76], [-4.72, -7.73, 24.08], [-4.83, -5.22, 44.71], [-2.14, -5.23, 44.62], [-2.14, -5.22, 42.19], [-4.84, -5.22, 42.27], [-4.83, -5.22, 39.6], [-2.14, -5.22, 39.6], [-2.14, -5.22, 36.96], [-4.83, -5.22, 36.96], [-4.83, -5.22, 34.31], [-2.14, -5.22, 34.31], [-2.14, -5.22, 31.66], [-4.83, -5.22, 31.66], [-4.83, -5.22, 29.01], [-2.14, -5.22, 29.01], [-2.19, -5.21, 26.34], [-4.8, -5.06, 26.27], [-4.91, -5.3, 23.75], [-1.91, -5.55, 23.94], [-4.83, -10.46, 44.71], [-7.52, -10.47, 44.62], [-7.52, -10.46, 42.19], [-4.84, -10.46, 42.27], [-4.83, -10.46, 39.6], [-7.52, -10.46, 39.6], [-7.52, -10.46, 36.96], [-4.83, -10.46, 36.96], [-4.83, -10.46, 34.31], [-7.52, -10.46, 34.31], [-7.52, -10.46, 31.66], [-4.83, -10.46, 31.66], [-4.83, -10.46, 29.01], [-7.52, -10.46, 29.01], [-7.54, -10.46, 26.39], [-4.82, -10.42, 26.17], [-4.82, -10.32, 23.75], [-7.06, -10.53, 23.33]], "largest_force_eV_per_A": 0.04}, "run_times": ["structure search with the learned potential PET-MAD and D3 (258 atoms): 579 s on 16 vCPUs (AMD EPYC).", "r²SCAN+rVV10 potentials and edges of a bulk crystal in our DFT code, 2 runs (2 to 4 atoms): 3 s each on 16 vCPUs (AMD EPYC).", "HSE06 band edges of a bulk crystal in our DFT code, 2 runs (2 to 4 atoms): 4 s each on 16 vCPUs (AMD EPYC).", "r²SCAN+rVV10 relaxation of a slab in our DFT code, 3 runs (90 to 258 atoms): 189 to 1,766 s each on 16 vCPUs (Intel Xeon).", "r²SCAN+rVV10 single point of a slab in our DFT code, 3 runs (90 to 258 atoms): 49 to 392 s each on 16 vCPUs (Intel Xeon)."]}